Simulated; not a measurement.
{"formula": "K3Ag2O4", "space_group": "Cmcm", "property": "orbital make-up of the electronic states", "method": {"name": "r²SCAN, with Löwdin's projections of the states", "program": "our DFT code", "known_error": "In our tests on 61 crystals, our DFT code and VASP agreed within 0.05 eV on a centre and 1 point on a share nine times in ten, but another choice of orbitals often changes a share by 10 to 60% of itself, and typically moves a centre by 0.1 eV, or by 0.3 for an early metal's d and 0.7 for a metal's p."}, "notes": ["Our DFT code projects the states on free atoms' orbitals, made orthogonal by Löwdin's method, and our own script averages over energy, so counts and shares are approximate.", "A shell's centre is the mean energy of the middle 80% of its filled states, over all its element's atoms, and its marks are the means around their 10% and 90% points. Its count includes its share of the bonds, so a formally empty shell has one too.", "What a shell has below the lowest energy that is counted, as in the 2s bands of N, O and F, is left out, so its count can be short.", "Energies are from the valence-band top, and states are counted down to −12 eV, or −17 for K 3p. A shell may have gaps between its marks, so its centre is a mean and needn't be a level. Weight in a distant band can pull a mark far out, and the centre too.", "The shares of the highest filled and the lowest empty state are means over any states that are degenerate with them. Those within 0.3 eV can differ, since a flatter band nearby can outweigh that state.", "The rest of the states lies in shells that aren't named, such as most elements' outer s, or in no orbital, as between the atoms. Most metals' empty p shells aren't projected on, so their neighbours' counts and shares take in part of that weight.", "The remaining notes are on the crystal's structure and ground state.", "r²SCAN can choose the wrong magnetic order, or give one to a crystal that really has none."], "caution": "The crystal's structure or ground state is in some doubt; see the notes after the results.", "structure": {"cell": {"a": 6.241, "b": 9.091, "c": 11.846}, "sites": [["K", "4c", 0, 0.3122, 0.25], ["K", "8f", 0, 0.3502, 0.5638], ["Ag", "4a", 0, 0, 0], ["Ag", "4c", 0, 0.9263, 0.25], ["O", "16h", 0.2183, 0.0781, 0.6088]], "relaxed_in": "r²SCAN", "starting_structure": "a guess, made by putting other elements into another crystal's structure, and relaxing or resizing it with learned potentials"}, "values": {"filled_shells": {"K 3p": {"electrons_per_atom": 5.9, "centre_eV": -13.38, "lower_mark_eV": -13.6, "upper_mark_eV": -13.1}, "Ag 4d": {"electrons_per_atom": 9.2, "centre_eV": -4.59, "lower_mark_eV": -6.2, "upper_mark_eV": -2.1}, "O 2p": {"electrons_per_atom": 5.1, "centre_eV": -2.6, "lower_mark_eV": -5.6, "upper_mark_eV": -1.1}}, "shares_within_0.3_eV_of_the_valence_band_top_percent": {"O 2p": 63, "Ag 4d": 33, "the rest": 5}, "shares_within_0.3_eV_of_the_conduction_band_bottom_percent": {"O 2p": 58, "Ag 4d": 34, "the rest": 8}, "shares_of_the_highest_filled_state_percent": {"O 2p": 64, "Ag 4d": 32, "the rest": 4}, "shares_of_the_lowest_empty_state_percent": {"O 2p": 54, "Ag 4d": 33, "the rest": 14}}, "ground_state": {"method": "r²SCAN", "program": "our DFT code", "energy_above_hull_meV_per_atom": 0, "magnetic_order": "antiferromagnetic"}, "notes_on_the_results": {"notes": ["The highest energy at which K 3p holds most of the states is −12.96 eV, and the next band begins 6.40 eV above that.", "The remaining notes are on the crystal's structure and ground state.", "Without a U, the gap in r²SCAN of a compound with moments on an open d shell can be several times too narrow."]}, "run_times": {"this_property": ["Our DFT code, r²SCAN single point with density of states (36 atoms, 54 k-points, 300-point k-mesh for the density of states, spin-polarised): 7.0 min on 16 vCPUs (Intel Xeon)."]}}